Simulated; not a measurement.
{"formula": "Sr2Pd6Si", "space_group": "R-3m", "property": "Bader charges", "method": {"name": "r²SCAN, with Bader's analysis of the density", "program": "our DFT code", "known_error": "In our tests on over 100 crystals, our DFT code's and VASP's mean charges of an element differed by 0.01 e in the median, and by about 0.3 e at most, in perchlorates, where our DFT code's match a calculation with all the electrons."}, "notes": ["A Bader charge is not an oxidation state: in a salt it's usually smaller, and in an alloy it also counts how the atoms share the space.", "Our own script averages the atoms' charges, and gives any maximum of the density on a bond between two like atoms of a non-metal or metalloid to those atoms.", "Electrons between the atoms, as in an electride, count as an atom's unless the density has a maximum there."], "values": {"mean_charges_e": {"Sr": 1.36, "Pd": -0.59, "Si": 0.8}, "mean_basin_volumes_Å3": {"Sr": 16.5, "Pd": 20.4, "Si": 11.7}}, "structure": {"cell": {"a": 5.903, "c": 16.602}, "sites": [["Sr", "6c", 0, 0, 0.2677], ["Pd", "18h", 0.1646, 0.8354, 0.5668], ["Si", "3a", 0, 0, 0]], "relaxed_in": "r²SCAN", "starting_structure": "a guess, made by putting other elements into another crystal's structure, and relaxing or resizing it with learned potentials"}, "ground_state": {"method": "r²SCAN", "program": "our DFT code", "energy_above_hull_meV_per_atom": 0, "magnetic_order": "none"}, "run_times": {"this_property": ["Our DFT code, r²SCAN single point with Bader charges (9 atoms, 675 k-points): 31 s on 4 vCPUs (AMD EPYC)."]}}